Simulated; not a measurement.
{"formula": "AgAsO4", "space_group": "C2/c", "property": "lattice thermal conductivity", "of": {"temperature_K": 300}, "method": {"name": "the phonons' Boltzmann equation with three-phonon, four-phonon and isotope scattering, and wave-like tunnelling between branches, on forces from r²SCAN", "program": "The DFT code, phono3py 4.13 and FourPhonon 1.3, with our own scripts for the force constants", "known_error": "In our test of r²SCAN near 300 K on 44 crystals that are bonded in three dimensions, it lay typically 13% above single crystals' measured values and 50% above polycrystals', and one in ten was off by a factor of 2."}, "notes": ["The crystal is taken as perfectly ordered, and any mixing of its elements on one kind of site, as in a solid solution, would usually lower the conductivity, and greatly if their masses differ widely.", "The conductivity is a mean over directions, for the perfect lattice as it is at 0 K, whether or not that survives to this temperature.", "The force constants were fitted to the forces in 118 randomly displaced supercells, with Born charges found by perturbation theory with r²SCAN.", "The strongest bonds set the cubic forces' share, which says little of a loosely held atom.", "The carriers' medians are weighted by the heat that each mode carries, and that of the free path needn't be the product of the other two. These medians follow whichever modes still carry the heat, so more scattering can raise them.", "The carriers' speed along a direction is only its part that way, and the figures that name no direction are of the mean.", "Branches are counted from the lowest at each wavevector.", "The phonons' mesh has 630 wavevectors, and a listed mode's share of the heat is that of all its equivalent wavevectors together. The modes nearest Γ also stand for the longer waves that the mesh misses, so their shares, and those of the lowest frequencies, depend on the mesh. The four-phonon rates are sampled at random, so the lifetime and share of a mode that is scattered mostly that way can be far off.", "Tunnelling between branches is in the conductivity, and is left out of the shares of the heat and of the medians.", "An element's sites are numbered in the order in which the structure lists them.", "Wavevectors q are in the reciprocal axes of the conventional cell.", "The remaining notes are on the crystal's structure and ground state.", "In our tests on oxides and fluorides of Cu or Ag that is beyond divalent, the gap in r²SCAN was typically 45 to 65% narrower than HSE06's, which may itself be too wide."], "structure": {"cell": {"a": 8.076, "b": 5.848, "c": 7.663, "beta": 96.52}, "sites": [["Ag", "4c", 0.25, 0.25, 0], ["As", "4e", 0, 0.0721, 0.25], ["O", "8f", 0.0197, 0.2355, 0.0696], ["O", "8f", 0.1817, 0.0764, 0.7803]], "relaxed_in": "r²SCAN", "starting_structure": "a guess, made by putting other elements into another crystal's structure, and relaxing or resizing it with learned potentials"}, "values": {"conductivity_W_per_m_K": 9.2, "conductivity_by_axis_W_per_m_K": {"a": 13, "b": 4.4, "c": 10}, "principal_conductivities_W_per_m_K": [4.4, 9.8, 14], "isotopically_pure_conductivity_W_per_m_K": 9.3, "conductivity_in_100_nm_grains_W_per_m_K": 6.1, "conductivity_by_axis_within_one_100_nm_grain_W_per_m_K": {"a": 8.5, "b": 2.7, "c": 7.1}, "frequency_below_which_heat_is_carried_in_100_nm_grains_cm-1": {"50%": 76, "90%": 214}, "percent_of_heat_by_the_lowest_three_branches_in_100_nm_grains": 52, "lattice_thermal_diffusivity_mm2_per_s": 4.6, "isochoric_heat_capacity_MJ_per_m3_K": 2.01, "heat_carriers": {"median_free_path_nm": 42, "median_speed_km_per_s": 2.5, "median_lifetime_ps": 16, "percent_of_heat_capacity_that_carries_half_the_heat": 2.1}, "heat_carriers_along_the_best_direction": {"median_speed_km_per_s": 2.2, "median_lifetime_ps": 17, "percent_of_heat_capacity_that_carries_half_the_heat": 1.1}, "heat_carriers_along_the_worst_direction": {"median_speed_km_per_s": 1.5, "median_lifetime_ps": 21, "percent_of_heat_capacity_that_carries_half_the_heat": 0.69}, "frequency_below_which_heat_is_carried_cm-1": {"50%": 52, "90%": 179}, "percent_of_heat_by_frequency_cm-1": {"0 to 25": 17, "25 to 50": 32, "50 to 75": 16, "75 to 100": 8, "100 to 125": 7, "125 to 150": 5, "150 to 175": 4, "175 to 200": 2, "200 to 225": 3, "225 to 250": 2, "over 250": 4}, "percent_of_heat_by_branch": {"1": 18, "2": 25, "3": 24, "4": 3, "5": 6, "6": 5, "7 to 36": 19}, "modes_that_carry_the_most_heat": [{"branch": 3, "at": "q = (0, 0, 1/7)", "equivalent_wavevectors": 2, "frequency_cm-1": 24, "speed_km_per_s": 4.8, "lifetime_ps": 90, "percent_of_heat": 2.6}, {"branch": 3, "at": "q = (1/5, 0, 0)", "equivalent_wavevectors": 2, "frequency_cm-1": 34, "speed_km_per_s": 4.6, "lifetime_ps": 60, "percent_of_heat": 2.4}, {"branch": 2, "at": "q = (0, 1/9, 1/7)", "equivalent_wavevectors": 4, "frequency_cm-1": 26, "speed_km_per_s": 3.1, "lifetime_ps": 65, "percent_of_heat": 1.5}, {"branch": 2, "at": "q = (1/5, 1/9, 0)", "equivalent_wavevectors": 4, "frequency_cm-1": 29, "speed_km_per_s": 3.2, "lifetime_ps": 50, "percent_of_heat": 1.4}, {"branch": 3, "at": "q = (1/5, 1/9, 0)", "equivalent_wavevectors": 4, "frequency_cm-1": 39, "speed_km_per_s": 3.5, "lifetime_ps": 38, "percent_of_heat": 1.3}, {"branch": 2, "at": "q = (1/5, 0, 0)", "equivalent_wavevectors": 2, "frequency_cm-1": 23, "speed_km_per_s": 2.9, "lifetime_ps": 85, "percent_of_heat": 1.3}, {"branch": 3, "at": "q = (0, 1/9, 1/7)", "equivalent_wavevectors": 4, "frequency_cm-1": 28, "speed_km_per_s": 3.2, "lifetime_ps": 51, "percent_of_heat": 1.2}, {"branch": 2, "at": "q = (0, 0, 1/7)", "equivalent_wavevectors": 2, "frequency_cm-1": 17, "speed_km_per_s": 2.8, "lifetime_ps": 110, "percent_of_heat": 1.1}], "heat_capacity_weighted_anharmonic_linewidth_percent_of_frequency": 1.4, "cubic_forces_at_classical_thermal_displacements_percent_of_harmonic": 16, "four_phonon_percent_of_heat_carrying_phonons_scattering": 17, "tunnelling_percent_of_conductivity": 3}, "ground_state": {"method": "r²SCAN", "program": "dft", "energy_above_hull_meV_per_atom": 75, "magnetic_order": "none"}, "notes_on_the_results": {"notes": ["The direction of the lowest principal value lies along b.", "The conductivity would be 23% higher without four-phonon scattering, and 1% lower in the relaxation-time approximation.", "Our own correction for the longest sound waves, which phono3py's mesh samples poorly, gives 10% of the conductivity.", "The grains' walls are taken to scatter every phonon. The conductivity in grains includes 0.27 W/(m K) of tunnelling, which was calculated again with the walls' scattering added to the modes' widths. The values by axis within one grain include tunnelling.", "By the fitted force constants, the lowest optical mode at Γ is 96 cm⁻¹, moving the atoms mostly along b, with 76% of its kinetic energy on Ag and 19% on O (12% on O1); and the lowest mode of the waves that double the cell, at q = (0, 0, 1/2), is 33 cm⁻¹, with 37% of its kinetic energy on As, 32% on O (17% on O2 and 16% on O1) and 30% on Ag. Under 40 cm⁻¹ the fit can be off by tens of cm⁻¹, and can hide a weak instability. A mode can be low because its atoms are heavy, so these shares needn't show which atom is held most loosely.", "A separate calculation of its harmonic spectrum, by frozen waves, found no imaginary mode at its own wavevectors."]}, "run_times": {"this_property": ["Drawing of randomly displaced supercells: 2 s on 4 vCPUs (AMD EPYC).", "r²SCAN single point, 108 runs: from 7 s (60 atoms, 6 k-points) to 21 s (60 atoms, 18 k-points) on 16 vCPUs, summing to 22 min.", "r²SCAN single point, 14 runs (36 atoms): from 11 s (2×2×2 k-mesh) to 25 s (12 k-points) on 4 vCPUs (AMD EPYC), summing to 4.3 min.", "r²SCAN DFPT permittivity and Born charges with their ground state (12 atoms, 96 k-points, further k-points of its own for the field's response): 20 s on 16 vCPUs (AMD EPYC).", "phono3py and FourPhonon, phonon Boltzmann transport with three-phonon scattering and randomly sampled four-phonon processes, after a fit of force constants to given forces (12 atoms, 630 three-phonon q-points): 6.2 min on 16 vCPUs (AMD EPYC).", "Together these used 7.9 vCPU-hours."]}}